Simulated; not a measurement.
{"material": "I-42m Cu₂CdSnS₄(103) on Pna2₁ CdP₂(100)", "family": "junctions of semiconductors and insulators", "design": {"substrate": "CdP2", "film": "Cu2CdSnS4", "fit": 1}, "method": "One abrupt interface between two stoichiometric slabs in vacuum, at 0 K, with the film strained to the substrate. Indices are on the axes of each space group's standard setting. Each crystal was relaxed beforehand in r²SCAN+rVV10 in VASP. The learned potential PET-MAD ranked its faces and endings, and with D3 chose the arrangement, and but for magnetic metals and some other magnets set the film's thinning and inner displacements and each slab's far face, which DFT holds as they are. r²SCAN+rVV10 in our DFT code (PAW, 480 eV, dipole correction) relaxed up to 6 Å on each side of the interface, and the same atoms of each slab alone, for up to three pairs of endings. The values are those of the pair with the highest work of separation less the cost of its two cuts, which is the potential's less what the bare slabs gain in DFT. Band edges are those of the unstrained bulk crystals in HSE06, plus any spin–orbit shift from r²SCAN in VASP, lined up by the atoms' potentials in each slab's middle, and followed to the interface along any field there.", "check_against_measurements": {"summary": "The valence offsets were compared with published measurements on 103 pairs, whatever face was measured, and the conduction offsets on 40, many of them derived from measured gaps. They were 0.91 and 0.93 eV off (root mean square). Half of the valence offsets were within 0.38 eV, but 19 missed by over 1 eV, and the worst by 3.9 eV. Sorted afterwards, those with a face that is said to be made neutral by a partly filled plane, or with a warning of a field, did no better than predicting no change, and those with a gap of over 6 eV were about 1.2 eV off. The work and the dipole are unchecked. About a fifth of the library was added after this comparison: most of its magnets, ordered alloys and semimetals, every crystal of over 24 atoms, and those with Pr, Nd or a noble gas.", "properties": {"valence offset": {"bar": "missed, with a mean error in a change of 0.92 eV, against a bar of 0.35 and 1.76 for predicting no change", "least_change_taken_as_resolved": "0.95 eV"}, "conduction offset": {"bar": "missed, with a mean error in a change of 0.70 eV, against a bar of 0.35 and 1.42 for predicting no change", "least_change_taken_as_resolved": "0.95 eV"}}}, "known_limit": "Our DFT code often warns that a k-mesh, which is shifted off Γ, lacks the crystal's symmetry. For 107 bulk crystals with that warning, the HSE06 gaps were within 0.1 eV of VASP's. Its effect on the slabs is untested.", "warnings": ["Nothing tests how far the two crystals would react in time, or whether this interface could be grown. Other faces, endings or oxygen contents can give very different values."], "substrate": {"formula": "CdP2", "space_group": "Pna2_1", "lattice_lengths_A": [9.919, 5.402, 5.17], "face": "(100)", "cells_in_the_ending": 1, "outer_planes_before_relaxing": "Cd, P at 0.3 Å, P₂ at 1.5 Å, P at 2.7 Å", "on_the_relaxed_bare_face": "each element's outermost atom lies at a depth of 0.0 Å for P and 0.3 Å for Cd", "hse06_gap_eV": 2.12, "r2scan_rvv10_gap_without_spin_orbit_coupling_eV": 1.6, "spin_orbit_coupling_included": true, "bare_ionisation_energy_eV": 5.06, "bare_electron_affinity_eV": 2.94}, "film": {"formula": "Cu2CdSnS4", "space_group": "I-42m", "lattice_lengths_A": [5.559, 5.559, 10.857], "face": "(103)", "cells_in_the_ending": 1, "outer_planes_before_relaxing": "CuS, Cd at 0.8 Å, CuS at 1.4 Å, S at 1.7 Å", "on_the_relaxed_bare_face": "each element's outermost atom lies at a depth of 0.0 Å for S, 0.7 Å for Cu, 0.9 Å for Cd and 2.0 Å for Sn", "note": "The lattice lengths are the unstrained crystal's, and the bare levels the strained film's.", "hse06_gap_eV": 1.07, "r2scan_rvv10_gap_without_spin_orbit_coupling_eV": 0.29, "spin_orbit_coupling_included": true, "bare_ionisation_energy_eV": 5.72, "bare_electron_affinity_eV": 4.65}, "fit": "2 cells of Cu₂CdSnS₄(103) on 4 of CdP₂(100), with [010] along [010], in 111.7 Å² and 224 atoms; the film is strained by +3.9% and −2.8% in the plane and +0.1% along its normal", "values": {"valence_offset_eV": -0.13, "conduction_offset_eV": -1.17, "work_of_separation_J_per_m2": 0.75, "shortest_distance_across_A": 2.21, "interface_dipole_eV": 0.53, "alignment": "between types I and II, as the two valence edges are nearly level"}, "standard_errors": {}, "definitions": {"valence_offset_eV": "The film's valence edge less the substrate's.", "conduction_offset_eV": "The film's conduction edge less the substrate's.", "work_of_separation_J_per_m2": "The energy to part the interface into two relaxed slabs, with the film still strained.", "shortest_distance_across_A": "The shortest distance between an atom of the substrate and one of the film.", "interface_dipole_eV": "How far joining raises the film's levels against the substrate's, from where a common vacuum level puts them."}, "search": ["the learned potential PET-MAD, with D3's dispersion, relaxed 64 placings of 2 pairs of endings, and has a work of separation of 0.79 J/m² for this one", "CdP₂ ends, before relaxing and in one cell of its face, in Cd, P at 0.3 Å, P₂ at 1.5 Å, P at 2.7 Å", "Cu₂CdSnS₄ ends, before relaxing and in one cell of its face, in CuS, Cd at 0.8 Å, CuS at 1.4 Å, S at 1.7 Å"], "other_endings": ["in the same DFT with Cu₂CdSnS₄ ending in S, Sn at 0.5 Å, CuS at 1.2 Å, S at 1.6 Å, which ranks 0.07 J/m² behind: valence offset +0.00 eV, conduction offset −1.04 eV, dipole +0.85 eV and work of separation 0.68 J/m², with a bare ionisation energy of 5.91 eV for Cu₂CdSnS₄ and S–Cd nearest across (its joined cell's furthest atom, of S, moved 0.77 Å)"], "bonding": "shortest distance across 2.21 Å (Cu–P, the film's atom first); contacts within 1.17 times their covalent radii and 0.7 Å of both atoms' shortest: Cu–P 1.8 per nm² at 2.21–2.26 Å, S–Cd 3.6 per nm² at 2.48–2.83 Å, Cd–P 1.8 per nm² at 2.57–2.61 Å", "structure": {"cell_A": [[0.0, 5.402, 0.0], [-20.68, 0.0, 0.0], [0.0, 0.0, 56.0]], "symbols": "Cd P P P P Cd Cd P P P P Cd Cd P P P P Cd Cd P P P P Cd Cd P P P P Cd Cd P P P P Cd Cd P P P P Cd Cd P P P P Cd Cd P P P P Cd Cd P P P P Cd Cd P P P P Cd Cd P P P P Cd Cd P P P P Cd Cd P P P P Cd Cd P P P P Cd Cd P P P P Cd S Sn S Cu S Cd S Cu S Sn S Cu S Cd S Cu S Sn S Cu S Cd S Cu S Sn S Cu S Cd S Cu S Sn S Cu S Cd S Cu S Sn S Cu S Cd S Cu S Sn S Cu S Cd S Cu S Sn S Cu S Cd S Cu S Sn S Cu S Cd S Cu S Sn S Cu S Cd S Cu S Sn S Cu S Cd S Cu S Sn S Cu S Cd S Cu S Sn S Cu S Cd S Cu S Sn S Cu S Cd S Cu S Sn S Cu S Cd S Cu S Sn S Cu S Cd S Cu", "substrate_atoms": 96, "positions_from_the_learned_potential_A": [[-12.72, 0.64, 6.81], [-10.99, 2.5, 6.53], [-12.1, 3.84, 7.82], [-14.8, 1.5, 7.97], [-13.72, 3.02, 9.08], [-15.5, 4.85, 9.42], [-12.92, 2.16, 11.31], [-11.13, 0.32, 11.65], [-12.15, 4.18, 12.77], [-14.74, 1.23, 12.9], [-13.72, 5.08, 14.02], [-15.51, 3.24, 14.35], [-12.92, 0.54, 16.27], [-11.13, 2.38, 16.61], [-12.15, 3.93, 17.73], [-14.74, 1.48, 17.86], [-13.72, 3.02, 18.98], [-15.51, 4.86, 19.31], [-13.01, 2.25, 21.26], [-11.18, 0.45, 21.45], [-12.2, 4.32, 22.57], [-14.71, 1.23, 22.88], [-13.55, 5.22, 24.05], [-15.43, 3.13, 24.53], [-7.55, 0.64, 6.81], [-5.82, 2.5, 6.53], [-6.93, 3.84, 7.82], [-9.63, 1.5, 7.97], [-8.55, 3.02, 9.08], [-10.33, 4.85, 9.42], [-7.75, 2.16, 11.31], [-5.96, 0.32, 11.65], [-6.98, 4.18, 12.77], [-9.57, 1.23, 12.9], [-8.55, 5.08, 14.02], [-10.34, 3.24, 14.35], [-7.75, 0.54, 16.27], [-5.96, 2.38, 16.61], [-6.98, 3.93, 17.73], [-9.57, 1.48, 17.86], [-8.55, 3.02, 18.98], [-10.34, 4.86, 19.31], [-7.67, 2.27, 21.21], [-5.91, 0.42, 21.56], [-7.0, 4.33, 22.66], [-9.56, 1.33, 22.65], [-8.54, 5.32, 23.92], [-10.28, 3.44, 23.89], [-2.38, 0.64, 6.81], [-0.65, 2.5, 6.53], [-1.76, 3.84, 7.82], [-4.46, 1.5, 7.97], [-3.38, 3.02, 9.08], [-5.16, 4.85, 9.42], [-2.58, 2.16, 11.31], [-0.79, 0.32, 11.65], [-1.81, 4.18, 12.77], [-4.4, 1.23, 12.9], [-3.38, 5.08, 14.02], [-5.17, 3.24, 14.35], [-2.58, 0.54, 16.27], [-0.79, 2.38, 16.61], [-1.81, 3.93, 17.73], [-4.4, 1.48, 17.86], [-3.38, 3.02, 18.98], [-5.17, 4.86, 19.31], [-2.62, 2.09, 21.22], [-0.88, 0.2, 21.53], [-1.93, 4.1, 22.67], [-4.37, 1.25, 22.91], [-3.41, 5.04, 24.01], [-5.27, 3.29, 24.28], [-17.89, 0.64, 6.81], [-16.16, 2.5, 6.53], [-17.27, 3.84, 7.82], [-19.97, 1.5, 7.97], [-18.89, 3.02, 9.08], [-20.67, 4.85, 9.42], [-18.09, 2.16, 11.31], [-16.3, 0.32, 11.65], [-17.32, 4.18, 12.77], [-19.91, 1.23, 12.9], [-18.89, 5.08, 14.02], [-20.68, 3.24, 14.35], [-18.09, 0.54, 16.27], [-16.3, 2.38, 16.61], [-17.32, 3.93, 17.73], [-19.91, 1.48, 17.86], [-18.89, 3.02, 18.98], [-20.68, 4.86, 19.31], [-17.98, 2.05, 21.18], [-16.22, 0.19, 21.65], [-17.19, 4.0, 22.76], [-19.82, 0.97, 22.65], [-18.94, 4.8, 23.84], [-0.06, 2.94, 24.01], [-1.71, 0.62, 49.47], [-3.59, 5.23, 48.38], [-5.72, 0.75, 48.69], [-7.35, 5.07, 47.64], [-19.63, 3.46, 47.96], [-1.04, 2.14, 47.58], [-3.29, 3.35, 46.92], [-5.1, 1.87, 46.79], [-6.99, 3.26, 46.41], [-19.42, 4.76, 45.95], [-0.73, 0.68, 45.43], [-2.6, 4.77, 45.21], [-4.49, 0.69, 44.89], [-6.63, 4.78, 44.42], [-19.06, 3.42, 43.94], [-0.24, 2.07, 43.65], [-2.16, 3.35, 43.44], [-4.18, 2.08, 42.9], [-6.21, 3.35, 42.37], [-8.12, 2.06, 42.16], [-20.31, 0.73, 41.87], [-1.75, 4.8, 41.39], [-3.88, 0.72, 40.9], [-5.74, 4.77, 40.62], [-7.66, 0.65, 40.4], [-20.02, 2.08, 39.86], [-1.37, 3.35, 39.33], [-3.28, 2.06, 39.12], [-5.13, 3.43, 38.83], [-7.25, 2.1, 38.35], [-19.72, 0.72, 37.87], [-0.89, 4.77, 37.58], [-2.81, 0.65, 37.36], [-4.84, 4.78, 36.83], [-6.86, 0.65, 36.3], [-19.12, 2.06, 36.09], [-0.29, 3.43, 35.8], [-2.41, 2.1, 35.31], [-4.53, 3.42, 34.83], [-6.39, 2.07, 34.54], [-8.31, 3.35, 34.33], [-20.68, 4.78, 33.79], [-2.02, 0.65, 33.26], [-3.94, 4.76, 33.05], [-5.79, 0.73, 32.76], [-7.91, 4.8, 32.28], [-20.37, 3.42, 31.79], [-1.55, 2.07, 31.51], [-3.47, 3.35, 31.29], [-5.49, 2.07, 30.75], [-7.49, 3.32, 30.2], [-19.68, 4.79, 30.06], [-0.82, 0.81, 29.75], [-3.01, 4.97, 29.4], [-5.14, 0.72, 28.72], [-6.9, 4.62, 28.35], [-19.13, 3.61, 28.13], [-0.6, 2.44, 27.95], [-2.68, 3.6, 27.25], [-4.63, 2.5, 27.37], [-6.51, 3.29, 26.47], [-8.14, 1.43, 26.04], [-0.33, 1.16, 25.93], [-2.13, 5.26, 25.81], [-12.05, 3.32, 49.47], [-13.93, 2.53, 48.38], [-16.06, 3.45, 48.69], [-17.69, 2.37, 47.64], [-9.29, 0.76, 47.96], [-11.38, 4.85, 47.58], [-13.63, 0.65, 46.92], [-15.44, 4.57, 46.79], [-17.34, 0.56, 46.41], [-9.08, 2.06, 45.95], [-11.07, 3.38, 45.43], [-12.94, 2.07, 45.21], [-14.83, 3.39, 44.89], [-16.97, 2.08, 44.42], [-8.72, 0.72, 43.94], [-10.58, 4.77, 43.65], [-12.5, 0.65, 43.44], [-14.52, 4.78, 42.9], [-16.55, 0.65, 42.37], [-18.46, 4.76, 42.16], [-9.97, 3.43, 41.87], [-12.09, 2.1, 41.39], [-14.22, 3.42, 40.9], [-16.08, 2.07, 40.62], [-18.0, 3.35, 40.4], [-9.68, 4.78, 39.86], [-11.71, 0.65, 39.33], [-13.62, 4.76, 39.12], [-15.47, 0.73, 38.83], [-17.59, 4.8, 38.35], [-9.38, 3.42, 37.87], [-11.24, 2.07, 37.58], [-13.15, 3.35, 37.36], [-15.18, 2.08, 36.83], [-17.2, 3.35, 36.3], [-8.78, 4.76, 36.09], [-10.63, 0.73, 35.8], [-12.75, 4.8, 35.31], [-14.87, 0.72, 34.83], [-16.73, 4.77, 34.54], [-18.65, 0.65, 34.33], [-10.34, 2.08, 33.79], [-12.36, 3.35, 33.26], [-14.28, 2.06, 33.05], [-16.13, 3.43, 32.76], [-18.25, 2.1, 32.28], [-10.03, 0.72, 31.79], [-11.89, 4.77, 31.51], [-13.81, 0.65, 31.29], [-15.84, 4.82, 30.78], [-17.8, 0.76, 30.17], [-9.33, 1.92, 29.93], [-11.21, 3.31, 29.86], [-13.38, 2.15, 29.28], [-15.53, 3.47, 28.77], [-17.37, 2.07, 28.29], [-8.89, 0.41, 28.26], [-10.94, 4.51, 27.79], [-13.03, 0.34, 27.51], [-15.24, 5.19, 27.37], [-16.42, 1.32, 26.35], [-18.6, 0.06, 26.31], [-10.76, 2.63, 26.17], [-12.43, 1.17, 25.48]], "relaxed_positions_A": [[-12.72, 0.64, 6.81], [-10.99, 2.5, 6.53], [-12.1, 3.84, 7.82], [-14.8, 1.5, 7.97], [-13.72, 3.02, 9.08], [-15.5, 4.85, 9.42], [-12.92, 2.16, 11.31], [-11.13, 0.32, 11.65], [-12.15, 4.18, 12.77], [-14.74, 1.23, 12.9], [-13.72, 5.08, 14.02], [-15.51, 3.24, 14.35], [-12.92, 0.54, 16.27], [-11.13, 2.38, 16.61], [-12.15, 3.93, 17.73], [-14.74, 1.48, 17.86], [-13.72, 3.02, 18.98], [-15.51, 4.86, 19.31], [-13.01, 2.23, 21.26], [-11.17, 0.44, 21.47], [-12.21, 4.3, 22.59], [-14.72, 1.23, 22.88], [-13.55, 5.24, 24.06], [-15.39, 3.19, 24.49], [-7.55, 0.64, 6.81], [-5.82, 2.5, 6.53], [-6.93, 3.84, 7.82], [-9.63, 1.5, 7.97], [-8.55, 3.02, 9.08], [-10.33, 4.85, 9.42], [-7.75, 2.16, 11.31], [-5.96, 0.32, 11.65], [-6.98, 4.18, 12.77], [-9.57, 1.23, 12.9], [-8.55, 5.08, 14.02], [-10.34, 3.24, 14.35], [-7.75, 0.54, 16.27], [-5.96, 2.38, 16.61], [-6.98, 3.93, 17.73], [-9.57, 1.48, 17.86], [-8.55, 3.02, 18.98], [-10.34, 4.86, 19.31], [-7.67, 2.24, 21.21], [-5.91, 0.4, 21.58], [-7.03, 4.32, 22.68], [-9.57, 1.35, 22.68], [-8.53, 5.33, 23.95], [-10.27, 3.45, 23.92], [-2.38, 0.64, 6.81], [-0.65, 2.5, 6.53], [-1.76, 3.84, 7.82], [-4.46, 1.5, 7.97], [-3.38, 3.02, 9.08], [-5.16, 4.85, 9.42], [-2.58, 2.16, 11.31], [-0.79, 0.32, 11.65], [-1.81, 4.18, 12.77], [-4.4, 1.23, 12.9], [-3.38, 5.08, 14.02], [-5.17, 3.24, 14.35], [-2.58, 0.54, 16.27], [-0.79, 2.38, 16.61], [-1.81, 3.93, 17.73], [-4.4, 1.48, 17.86], [-3.38, 3.02, 18.98], [-5.17, 4.86, 19.31], [-2.63, 2.09, 21.22], [-0.88, 0.2, 21.54], [-1.93, 4.1, 22.69], [-4.39, 1.26, 22.92], [-3.42, 5.06, 24.04], [-5.27, 3.3, 24.27], [-17.89, 0.64, 6.81], [-16.16, 2.5, 6.53], [-17.27, 3.84, 7.82], [-19.97, 1.5, 7.97], [-18.89, 3.02, 9.08], [-20.67, 4.85, 9.42], [-18.09, 2.16, 11.31], [-16.3, 0.32, 11.65], [-17.32, 4.18, 12.77], [-19.91, 1.23, 12.9], [-18.89, 5.08, 14.02], [-20.68, 3.24, 14.35], [-18.09, 0.54, 16.27], [-16.3, 2.38, 16.61], [-17.32, 3.93, 17.73], [-19.91, 1.48, 17.86], [-18.89, 3.02, 18.98], [-20.68, 4.86, 19.31], [-17.99, 2.04, 21.18], [-16.23, 0.19, 21.64], [-17.21, 3.99, 22.76], [-19.83, 0.99, 22.67], [-18.93, 4.82, 23.85], [-0.06, 2.96, 24.03], [-1.69, 0.64, 49.5], [-3.57, 5.25, 48.41], [-5.71, 0.77, 48.72], [-7.33, 5.09, 47.67], [-19.61, 3.48, 47.99], [-1.02, 2.17, 47.61], [-3.27, 3.37, 46.95], [-5.08, 1.89, 46.82], [-6.98, 3.29, 46.44], [-19.4, 4.78, 45.99], [-0.71, 0.7, 45.46], [-2.58, 4.79, 45.24], [-4.47, 0.71, 44.92], [-6.61, 4.8, 44.45], [-19.04, 3.44, 43.97], [-0.22, 2.09, 43.68], [-2.14, 3.37, 43.47], [-4.16, 2.1, 42.93], [-6.19, 3.37, 42.4], [-8.1, 2.08, 42.19], [-20.29, 0.75, 41.9], [-1.73, 4.82, 41.42], [-3.86, 0.74, 40.93], [-5.72, 4.79, 40.65], [-7.64, 0.67, 40.43], [-20.0, 2.1, 39.89], [-1.35, 3.37, 39.37], [-3.26, 2.08, 39.16], [-5.11, 3.45, 38.86], [-7.23, 2.12, 38.38], [-19.7, 0.74, 37.9], [-0.88, 4.79, 37.61], [-2.8, 0.67, 37.39], [-4.82, 4.8, 36.86], [-6.85, 0.67, 36.33], [-19.1, 2.08, 36.12], [-0.27, 3.45, 35.83], [-2.39, 2.12, 35.35], [-4.51, 3.44, 34.86], [-6.37, 2.09, 34.57], [-8.29, 3.37, 34.36], [-20.66, 4.8, 33.82], [-2.0, 0.67, 33.29], [-3.92, 4.79, 33.08], [-5.77, 0.75, 32.79], [-7.89, 4.82, 32.31], [-20.35, 3.44, 31.82], [-1.53, 2.09, 31.54], [-3.45, 3.37, 31.32], [-5.48, 2.08, 30.77], [-7.49, 3.33, 30.24], [-19.67, 4.78, 30.08], [-0.82, 0.82, 29.78], [-3.01, 4.98, 29.4], [-5.16, 0.73, 28.75], [-6.91, 4.62, 28.36], [-19.15, 3.62, 28.14], [-0.61, 2.45, 27.96], [-2.69, 3.61, 27.25], [-4.63, 2.51, 27.4], [-6.51, 3.3, 26.5], [-8.14, 1.44, 26.04], [-0.33, 1.16, 25.96], [-2.14, 5.28, 25.82], [-12.03, 3.34, 49.5], [-13.91, 2.55, 48.41], [-16.05, 3.47, 48.72], [-17.67, 2.39, 47.67], [-9.27, 0.78, 47.99], [-11.36, 4.87, 47.61], [-13.61, 0.67, 46.95], [-15.42, 4.59, 46.82], [-17.32, 0.58, 46.44], [-9.06, 2.08, 45.99], [-11.05, 3.4, 45.46], [-12.92, 2.09, 45.24], [-14.81, 3.41, 44.92], [-16.95, 2.1, 44.45], [-8.7, 0.74, 43.97], [-10.56, 4.79, 43.68], [-12.48, 0.67, 43.47], [-14.5, 4.8, 42.93], [-16.53, 0.67, 42.4], [-18.44, 4.79, 42.19], [-9.95, 3.45, 41.9], [-12.07, 2.12, 41.42], [-14.2, 3.44, 40.93], [-16.06, 2.09, 40.65], [-17.98, 3.37, 40.43], [-9.66, 4.8, 39.89], [-11.69, 0.67, 39.37], [-13.6, 4.79, 39.16], [-15.45, 0.75, 38.86], [-17.57, 4.82, 38.38], [-9.36, 3.44, 37.9], [-11.22, 2.09, 37.61], [-13.14, 3.37, 37.39], [-15.16, 2.1, 36.86], [-17.19, 3.37, 36.33], [-8.76, 4.79, 36.12], [-10.61, 0.75, 35.83], [-12.73, 4.82, 35.35], [-14.85, 0.74, 34.86], [-16.71, 4.79, 34.57], [-18.63, 0.67, 34.36], [-10.32, 2.1, 33.82], [-12.34, 3.37, 33.29], [-14.26, 2.08, 33.08], [-16.11, 3.45, 32.79], [-18.23, 2.12, 32.31], [-10.01, 0.74, 31.82], [-11.87, 4.79, 31.54], [-13.79, 0.67, 31.32], [-15.82, 4.84, 30.8], [-17.81, 0.76, 30.21], [-9.33, 1.95, 29.95], [-11.22, 3.32, 29.88], [-13.37, 2.14, 29.27], [-15.54, 3.46, 28.81], [-17.38, 2.07, 28.34], [-8.89, 0.42, 28.28], [-10.93, 4.52, 27.8], [-13.06, 0.31, 27.53], [-15.31, 5.17, 27.38], [-16.42, 1.36, 26.39], [-18.59, 0.1, 26.3], [-10.78, 2.62, 26.21], [-12.47, 1.18, 25.52]], "largest_force_eV_per_A": 0.04}, "run_times": ["structure search with the learned potential PET-MAD and D3 (224 atoms): 676 s on 16 vCPUs (AMD EPYC).", "r²SCAN+rVV10 potentials and edges of a bulk crystal in our DFT code, 2 runs (8 to 12 atoms): 5 to 7 s each on 16 vCPUs (AMD EPYC).", "HSE06 band edges of a bulk crystal in our DFT code, 2 runs (8 to 12 atoms): 10 to 13 s each on 16 vCPUs (AMD EPYC).", "r²SCAN+rVV10 relaxation of a slab in our DFT code, 2 runs (224 atoms): 528 to 841 s each on 60 vCPUs (Intel Xeon).", "r²SCAN+rVV10 single point of a slab in our DFT code, 2 runs (224 atoms): 323 to 348 s each on 60 vCPUs (AMD EPYC, Intel Xeon).", "r²SCAN+rVV10 relaxation of a slab in our DFT code, 3 runs (96 to 128 atoms): 92 to 384 s each on 16 vCPUs (AMD EPYC).", "r²SCAN+rVV10 single point of a slab in our DFT code, 3 runs (96 to 128 atoms): 50 to 136 s each on 16 vCPUs (AMD EPYC, Intel Xeon)."]}